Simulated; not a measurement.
{"formula": "BaLaSb2S6", "space_group": "P2_1/c", "property": "orbital make-up of the electronic states", "method": {"name": "r²SCAN+rVV10, with Löwdin's projections of the states", "program": "our DFT code", "known_error": "In our tests on 61 crystals, our DFT code and VASP agreed within 0.05 eV on a centre and 1 point on a share nine times in ten, but another choice of orbitals often changes a share by 10 to 60% of itself, and typically moves a centre by 0.1 eV, or by 0.3 for an early metal's d and 0.7 for a metal's p."}, "notes": ["Our DFT code projects the states on free atoms' orbitals, made orthogonal by Löwdin's method, and our own script averages over energy, so counts and shares are approximate.", "A shell's centre is the mean energy of the middle 80% of its filled states, over all its element's atoms, and its marks are the means around their 10% and 90% points. Its count includes its share of the bonds, so a formally empty shell has one too.", "Energies are from the valence-band top, and states are counted down to −12 eV, or −17 for Ba 5p, La 5d, Sb 5s, Sb 5p and S 3p. A shell may have gaps between its marks, so its centre is a mean and needn't be a level. Weight in a distant band can pull a mark far out, and the centre too.", "The shares of the highest filled and the lowest empty state are means over any states that are degenerate with them. Those within 0.3 eV can differ, since a flatter band nearby can outweigh that state.", "The rest of the states lies in shells that aren't named, such as most elements' outer s, or in no orbital, as between the atoms. Most metals' empty p shells aren't projected on, so their neighbours' counts and shares take in part of that weight.", "The empty d shell of Ba is projected on for the shares, and not for the counts.", "The d shells of Ba and La are wide enough to take in part of the neighbours' states, so their weight in the filled states can be too high.", "The f shell of La is empty in the free atom, so its count is mixed in from other states, and its weight in the filled states depends much on the projection.", "These states are calculated without spin–orbit coupling, which would split Ba 5p and Sb 5p.", "The remaining notes are on the crystal's structure and ground state.", "The gap in r²SCAN+rVV10 is typically 20 to 30% too narrow, by our tests."], "values": {"filled_shells": {"Ba 5p": {"electrons_per_atom": 6.0, "centre_eV": -12.76, "lower_mark_eV": -13.5, "upper_mark_eV": -12.0}, "La 5d": {"electrons_per_atom": 1.8, "centre_eV": null, "lower_mark_eV": null, "upper_mark_eV": -1.5}, "La 4f": {"electrons_per_atom": 0.2, "centre_eV": -1.94, "lower_mark_eV": -4.2, "upper_mark_eV": -0.6}, "Sb 5s": {"electrons_per_atom": 1.8, "centre_eV": -8.42, "lower_mark_eV": -13.7, "upper_mark_eV": -1.4}, "Sb 5p": {"electrons_per_atom": 2.4, "centre_eV": null, "lower_mark_eV": null, "upper_mark_eV": -1.6}, "S 3p": {"electrons_per_atom": 4.7, "centre_eV": -2.74, "lower_mark_eV": -5.5, "upper_mark_eV": -1.1}}, "shares_within_0.3_eV_of_the_valence_band_top_percent": {"S 3p": 71, "Sb 5s": 10, "Sb 5p": 10, "La 5d": 3, "La 4f": 1, "Ba 5d": 1, "the rest": 3}, "shares_within_0.3_eV_of_the_conduction_band_bottom_percent": {"Sb 5p": 55, "S 3p": 19, "Ba 5d": 6, "La 5d": 3, "Sb 5s": 1, "La 4f": 1, "the rest": 16}, "shares_of_the_highest_filled_state_percent": {"S 3p": 71, "Sb 5p": 11, "Sb 5s": 10, "La 5d": 3, "Ba 5d": 1, "La 4f": 1, "the rest": 3}, "shares_of_the_lowest_empty_state_percent": {"Sb 5p": 56, "S 3p": 17, "Ba 5d": 7, "La 5d": 2, "Sb 5s": 1, "La 4f": 1, "the rest": 17}}, "structure": {"cell": {"a": 4.294, "b": 14.904, "c": 16.007, "beta": 92.5}, "sites": [["Ba", "4e", 0.2621, 0.2045, 0.1731], ["La", "4e", 0.3053, 0.1236, 0.904], ["Sb", "4e", 0.2831, 0.53, 0.8084], ["Sb", "4e", 0.3088, 0.6382, 0.0292], ["S", "4e", 0.153, 0.0121, 0.0527], ["S", "4e", 0.2144, 0.6692, 0.7246], ["S", "4e", 0.2305, 0.7067, 0.4792], ["S", "4e", 0.2615, 0.1808, 0.3721], ["S", "4e", 0.315, 0.099, 0.5883], ["S", "4e", 0.336, 0.5313, 0.2881]], "relaxed_in": "r²SCAN+rVV10", "starting_structure": "a guess, made by putting other elements into another crystal's structure, and relaxing or resizing it with learned potentials"}, "ground_state": {"method": "r²SCAN+rVV10", "program": "our DFT code", "energy_above_hull_meV_per_atom": 0, "magnetic_order": "none"}, "notes_on_the_results": {"notes": ["Part of La 5d lies far down, among the s bands, which pull its lower mark down to −12.7 eV, and can pull its centre too, which comes out at −4.08 eV, so neither is given as a value.", "Part of Sb 5p lies far down, among the s bands, which pull its lower mark down to −12.4 eV, and can pull its centre too, which comes out at −4.61 eV, so neither is given as a value.", "The highest energy at which Ba 5p holds most of the states is −12.62 eV, with no empty range between that and the next filled states."]}, "run_times": {"this_property": ["Our DFT code, r²SCAN+rVV10 single point with density of states, 2 runs (40 atoms, 54 k-points, 208-point k-mesh for the density of states): 3.8 to 4.3 min each on 16 vCPUs (AMD EPYC).", "Of these, the runs added for the analysis of the shells (methods run: r²SCAN+rVV10) used 61 vCPU-minutes.", "Of these, the runs added for the analysis of the band edges (methods run: r²SCAN+rVV10) used 69 vCPU-minutes.", "A calculation may also rest on runs that weren't added for it."]}}